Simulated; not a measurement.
{"series": "Pairs of Sn on a site of Ga with a defect on a site of O in crystalline InGaZnO4 with Ga and Zn ordered, at the charge +1", "what_changes": "the partner", "about": "These values are gathered from the members' own records, and the series may have further members that aren't given here. A pair of members is compared in the methods that have both. The methods disagree on it if two put it in opposite orders, each by more than any stated margin, and it's otherwise too close to tell if one is within that margin. Signs are counted likewise. A percentage is null where the mean size is within the margin. Agreement between methods doesn't show that they're right.", "quantities": [{"quantity": "the relaxation volume with the Fermi level tied to the conduction band's edge, in Å³", "methods_and_checks": ["Plane-wave PAW DFT, from supercells' stresses, with each method on its own lattice. Against measurements, and as a share of their mean size, HSE06 missed the volumes of 12 dopants in Si, Ge, GaAs and diamond by 20% on average, the pressure shifts of 16 levels in Si, Ge, GaAs and InP by 19%, and the traceless dipoles of 6 defects in Si and diamond by 26%, with every clear sign right. Most of those levels' shifts are largely the band's own. No other host was checked, and so no oxide or nitride."], "members": [{"member": "N on a site of O", "HSE06": 15.6, "DD-r²SCAN": 15.2, "r²SCAN": 14.5}, {"member": "a vacancy of O", "HSE06": 8.4, "DD-r²SCAN": 7.9, "r²SCAN": 7.6}], "agreement": {"margin": 0.7, "all methods": {"on_each_member's_sign": {"agree": 2, "disagree": 0}, "on_each_pair's_order": {"agree": 1, "disagree": 0}}, "DD-r²SCAN against HSE06": {"on_each_member's_sign": {"agree": 2, "disagree": 0}, "on_each_pair's_order": {"agree": 1, "disagree": 0}, "mean_difference": -0.45, "mean_absolute_difference_as_percent_of_the_mean_size": 3.8, "mean_absolute_difference_in_changes_between_members_as_percent_of_their_mean_size": 1.4}, "r²SCAN against HSE06": {"on_each_member's_sign": {"agree": 2, "disagree": 0}, "on_each_pair's_order": {"agree": 1, "disagree": 0}, "mean_difference": -0.95, "mean_absolute_difference_as_percent_of_the_mean_size": 7.9, "mean_absolute_difference_in_changes_between_members_as_percent_of_their_mean_size": 4.2}}}]}